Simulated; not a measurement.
{"formula": "Ba3B2S6", "space_group": "C2/c", "property": "band gap", "method": {"name": "HSE06, without phonons or spin–orbit coupling, but for the values that name the coupling", "program": "dft", "known_error": "In our tests on 150 semiconductors to which it gave 1 to 4 eV, HSE06 missed the measured gap by 0.3 eV on average, and was up to about 1 eV too narrow in ionic ones."}, "notes": ["HSE06's band edges were sought on its k-mesh, at points where the ground state's bands lie at or near their edges, and where its own levels pointed to a narrower gap. So a place that symmetry doesn't fix is usually taken from those bands, and is only rough.", "Coordinates of k are in the reciprocal axes of the conventional cell."], "structure": {"cell": {"a": 10.738, "b": 6.823, "c": 16.043, "beta": 100.79}, "sites": [["Ba", "4e", 0, 0.0179, 0.25], ["Ba", "8f", 0.1631, 0.4867, 0.5872], ["B", "8f", 0.1382, 0.3989, 0.8652], ["S", "8f", 0.0774, 0.2087, 0.9286], ["S", "8f", 0.1117, 0.3451, 0.3909], ["S", "8f", 0.2192, 0.316, 0.7818]], "relaxed_in": "r²SCAN+rVV10", "starting_structure": "a guess, made by putting other elements into another crystal's structure, and relaxing or resizing it with learned potentials"}, "values": {"band_gap_eV": 3.1, "gap_type": "indirect, but nearly direct", "valence_top_at": "near k = (0.39, 0, 0.33)", "conduction_bottom_at": "Γ", "least_direct_gap_eV": 3.11, "least_direct_gap_at": "Γ", "band_gap_with_spin_orbit_eV": 3.1}, "ground_state": {"method": "r²SCAN+rVV10", "program": "dft", "energy_above_hull_meV_per_atom": 11, "band_gap_eV": 2.42, "magnetic_order": "none"}, "notes_on_the_results": {"notes": ["At their nearest, the two edges' k-points lie 0.29 Å⁻¹ apart.", "Spin–orbit coupling doesn't change the gap in r²SCAN on this structure, and so is taken not to change HSE06's."]}, "run_times": {"this_property": ["HSE06 single point with band energies (22 atoms, 30 k-points, bands at 5 k-points): 25 s on 32 vCPUs (AMD EPYC).", "r²SCAN single point (22 atoms, 24 k-points): 19 s on 4 vCPUs (AMD EPYC).", "r²SCAN single point (22 atoms, 72 k-points): 11 s on 16 vCPUs (AMD EPYC).", "r²SCAN single point with band energies, 2 runs (22 atoms, 24 k-points): 8 s (bands at 15 k-points) and 17 s (bands at 53 k-points) on 16 vCPUs (AMD EPYC).", "r²SCAN+SOC single point with band energies (22 atoms, 24 k-points, with a search for the band edges over many further k-points): 36 s on 16 vCPUs (AMD EPYC).", "Together these used 34 vCPU-minutes.", "Of these, the runs added for a study of the band edges with spin–orbit coupling (methods run: r²SCAN, r²SCAN+SOC) used 20 vCPU-minutes.", "A calculation may also rest on runs that weren't added for it."]}}